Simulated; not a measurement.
{"material": "Fd-3m Si(111) on Ibam Ba₂ZnAs₂(110)", "family": "junctions of semiconductors and insulators", "design": {"substrate": "Ba2ZnAs2", "film": "Si", "fit": 1}, "method": "One abrupt interface between two stoichiometric slabs in vacuum, at 0 K, with the film strained to the substrate. Indices are on the axes of each space group's standard setting. Each crystal was relaxed beforehand in r²SCAN+rVV10 in VASP. The learned potential PET-MAD ranked its faces and endings, and with D3 chose the arrangement, and but for magnetic metals and some other magnets set the film's thinning and inner displacements and each slab's far face, which DFT holds as they are. r²SCAN+rVV10 in our DFT code (PAW, 480 eV, dipole correction) relaxed up to 6 Å on each side of the interface, and the same atoms of each slab alone, for up to three pairs of endings. The values are those of the pair with the highest work of separation less the cost of its two cuts, which is the potential's less what the bare slabs gain in DFT. Band edges are those of the unstrained bulk crystals in HSE06, plus any spin–orbit shift from r²SCAN in VASP, lined up by the atoms' potentials in each slab's middle, and followed to the interface along any field there.", "check_against_measurements": {"summary": "The valence offsets were compared with published measurements on 103 pairs, whatever face was measured, and the conduction offsets on 40, many of them derived from measured gaps. They were 0.91 and 0.93 eV off (root mean square). Half of the valence offsets were within 0.38 eV, but 19 missed by over 1 eV, and the worst by 3.9 eV. Sorted afterwards, those with a face that is said to be made neutral by a partly filled plane, or with a warning of a field, did no better than predicting no change, and those with a gap of over 6 eV were about 1.2 eV off. The work and the dipole are unchecked. About a fifth of the library was added after this comparison: most of its magnets, ordered alloys and semimetals, every crystal of over 24 atoms, and those with Pr, Nd or a noble gas.", "properties": {"valence offset": {"bar": "missed, with a mean error in a change of 0.92 eV, against a bar of 0.35 and 1.76 for predicting no change", "least_change_taken_as_resolved": "0.95 eV"}, "conduction offset": {"bar": "missed, with a mean error in a change of 0.70 eV, against a bar of 0.35 and 1.42 for predicting no change", "least_change_taken_as_resolved": "0.95 eV"}}}, "known_limit": "Our DFT code often warns that a k-mesh, which is shifted off Γ, lacks the crystal's symmetry. For 107 bulk crystals with that warning, the HSE06 gaps were within 0.1 eV of VASP's. Its effect on the slabs is untested.", "warnings": ["Nothing tests how far the two crystals would react in time, or whether this interface could be grown. Other faces, endings or oxygen contents can give very different values."], "caution": "Some of these results are doubtful; see the notes after them.", "substrate": {"formula": "Ba2ZnAs2", "space_group": "Ibam", "lattice_lengths_A": [6.881, 13.437, 6.543], "face": "(110)", "cells_in_the_ending": 1, "outer_planes_before_relaxing": "Ba, As at 0.8 Å, Ba at 1.7 Å, As at 2.1 Å", "on_the_relaxed_bare_face": "each element's outermost atom lies at a depth of 0.0 Å for Ba, 0.7 Å for As and 2.6 Å for Zn", "hse06_gap_eV": 1.12, "r2scan_rvv10_gap_without_spin_orbit_coupling_eV": 0.87, "spin_orbit_coupling_included": true, "bare_ionisation_energy_eV": 2.54, "bare_electron_affinity_eV": 1.43}, "film": {"formula": "Si", "space_group": "Fd-3m", "lattice_lengths_A": [5.431, 5.431, 5.431], "face": "(111)", "cells_in_the_ending": 1, "outer_planes_before_relaxing": "Si, Si at 0.8 Å", "note": "The lattice lengths are the unstrained crystal's, and the bare levels the strained film's.", "hse06_gap_eV": 1.12, "r2scan_rvv10_gap_without_spin_orbit_coupling_eV": 0.72, "spin_orbit_coupling_included": false, "bare_ionisation_energy_eV": 5.34, "bare_electron_affinity_eV": 4.22}, "fit": "8 cells of Si(111) on 2 of Ba₂ZnAs₂(110), with [1-21] along [001], in 98.8 Å² and 216 atoms; the film is strained by −1.6% and −1.7% in the plane and +0.9% along its normal", "values": {"valence_offset_eV": -0.1, "conduction_offset_eV": -0.1, "work_of_separation_J_per_m2": 1.18, "shortest_distance_across_A": 2.43, "interface_dipole_eV": 2.7, "alignment": "between types I and II, as the two valence edges are nearly level"}, "standard_errors": {}, "definitions": {"valence_offset_eV": "The film's valence edge less the substrate's.", "conduction_offset_eV": "The film's conduction edge less the substrate's.", "work_of_separation_J_per_m2": "The energy to part the interface into two relaxed slabs, with the film still strained.", "shortest_distance_across_A": "The shortest distance between an atom of the substrate and one of the film.", "interface_dipole_eV": "How far joining raises the film's levels against the substrate's, from where a common vacuum level puts them."}, "search": ["the learned potential PET-MAD, with D3's dispersion, relaxed 32 placings, and has a work of separation of 1.05 J/m² for this one", "Ba₂ZnAs₂ ends, before relaxing and in one cell of its face, in Ba, As at 0.8 Å, Ba at 1.7 Å, As at 2.1 Å", "Si ends, before relaxing and in one cell of its face, in Si, Si at 0.8 Å", "the far face of Si, away from the interface, is capped with hydrogen, which the count of atoms includes"], "other_endings": [], "bonding": "shortest distance across 2.43 Å (Si–As, the film's atom first); contacts within 1.17 times their covalent radii and 0.7 Å of both atoms' shortest: Si–As 2.0 per nm² at 2.43–2.46 Å, Si–Ba 11.1 per nm² at 3.16–3.59 Å", "structure": {"cell_A": [[6.543, 0.0, 0.0], [0.0, 15.096, 0.0], [0.0, 0.0, 64.0]], "symbols": "Ba As Ba As Zn Zn As Ba As Ba Ba As Ba As Zn Zn As Ba As Ba Ba As Ba As Zn Zn As Ba As Ba Ba As Ba As Zn Zn As Ba As Ba Ba As Ba As Zn Zn As Ba As Ba Ba As Ba As Zn Zn As Ba As Ba Ba As Ba As Zn Zn As Ba As Ba Ba As Ba As Zn Zn As Ba As Ba Si Si Si Si Si Si Si Si Si Si Si Si Si Si Si Si H Si Si Si Si Si Si Si Si Si Si Si Si Si Si Si Si H Si Si Si Si Si Si Si Si Si Si Si Si Si Si Si Si H Si Si Si Si Si Si Si Si Si Si Si Si Si Si Si Si H Si Si Si Si Si Si Si Si Si Si Si Si Si Si Si Si H Si Si Si Si Si Si Si Si Si Si Si Si Si Si Si Si H Si Si Si Si Si Si Si Si Si Si Si Si Si Si Si Si H Si Si Si Si Si Si Si Si Si Si Si Si Si Si Si Si H", "substrate_atoms": 80, "positions_from_the_learned_potential_A": [[6.54, 1.23, 7.06], [3.27, 1.23, 7.73], [3.27, 4.4, 8.6], [6.54, 3.68, 9.04], [1.69, 1.82, 9.65], [4.85, 1.82, 9.66], [3.27, 7.46, 10.12], [6.54, 6.68, 10.49], [3.27, 2.52, 11.51], [6.54, 2.57, 12.3], [3.27, 5.56, 12.99], [6.54, 5.62, 13.82], [3.27, 1.34, 14.7], [0.0, 0.64, 15.14], [4.91, 6.27, 15.71], [1.64, 6.27, 15.71], [3.27, 4.35, 16.28], [0.0, 3.65, 16.73], [0.0, 6.93, 17.6], [3.27, 6.98, 18.43], [3.27, 2.43, 19.12], [6.54, 2.48, 19.94], [6.54, 5.76, 20.82], [3.27, 5.05, 21.26], [4.91, 3.14, 21.84], [1.64, 3.14, 21.84], [3.27, 1.22, 22.41], [0.0, 0.52, 22.85], [0.0, 3.79, 23.73], [3.27, 3.84, 24.55], [0.0, 6.84, 25.24], [3.23, 6.95, 25.96], [6.54, 2.57, 26.9], [3.12, 1.87, 27.37], [4.71, 0.01, 28.07], [1.61, 14.98, 27.76], [6.44, 5.45, 28.15], [4.06, 4.18, 29.71], [6.14, 1.16, 30.0], [2.87, 0.48, 30.65], [3.27, 8.77, 7.06], [6.54, 8.78, 7.73], [6.54, 11.95, 8.6], [3.27, 11.23, 9.04], [4.96, 9.37, 9.65], [1.58, 9.37, 9.66], [6.54, 15.0, 10.12], [3.27, 14.23, 10.49], [6.54, 10.07, 11.51], [3.27, 10.12, 12.3], [0.0, 13.11, 12.99], [3.27, 13.17, 13.82], [6.54, 8.89, 14.7], [3.27, 8.19, 15.14], [1.64, 13.82, 15.71], [4.91, 13.82, 15.71], [6.54, 11.9, 16.28], [3.27, 11.2, 16.73], [3.27, 14.48, 17.6], [6.54, 14.53, 18.43], [0.0, 9.98, 19.12], [3.27, 10.03, 19.94], [3.27, 13.3, 20.82], [0.0, 12.6, 21.26], [1.64, 10.68, 21.84], [4.91, 10.68, 21.84], [6.54, 8.77, 22.41], [3.27, 8.06, 22.85], [3.27, 11.34, 23.73], [6.54, 11.39, 24.55], [3.27, 14.39, 25.24], [6.37, 14.44, 26.18], [2.98, 10.03, 27.35], [6.2, 9.5, 27.48], [2.04, 6.47, 28.01], [4.88, 7.32, 27.78], [3.08, 13.19, 28.48], [6.32, 12.39, 29.1], [3.21, 7.48, 29.96], [0.04, 7.83, 30.33], [3.77, 9.09, 55.44], [4.86, 10.98, 54.66], [4.86, 10.97, 52.31], [5.95, 9.09, 51.51], [5.94, 9.08, 49.16], [3.76, 9.08, 48.35], [3.76, 9.08, 46.0], [4.85, 10.97, 45.18], [4.85, 10.97, 42.83], [5.94, 9.08, 42.02], [5.94, 9.08, 39.67], [3.76, 9.08, 38.86], [3.78, 9.08, 36.52], [4.84, 10.97, 35.66], [4.64, 10.96, 33.29], [5.88, 9.05, 33.16], [3.77, 9.09, 56.94], [3.77, 12.87, 55.44], [4.86, 14.75, 54.66], [4.86, 14.75, 52.31], [5.95, 12.86, 51.51], [5.94, 12.86, 49.16], [3.76, 12.86, 48.35], [3.76, 12.86, 46.0], [4.85, 14.74, 45.18], [4.85, 14.74, 42.83], [5.94, 12.86, 42.02], [5.94, 12.86, 39.67], [3.76, 12.86, 38.86], [3.77, 12.85, 36.52], [4.88, 14.74, 35.76], [4.84, 14.59, 33.43], [5.77, 12.76, 32.34], [3.77, 12.87, 56.94], [0.5, 10.98, 55.44], [1.59, 12.87, 54.66], [1.59, 12.86, 52.31], [2.68, 10.97, 51.51], [2.67, 10.97, 49.16], [0.49, 10.97, 48.35], [0.49, 10.97, 46.0], [1.58, 12.86, 45.18], [1.58, 12.86, 42.83], [2.67, 10.97, 42.02], [2.67, 10.97, 39.67], [0.49, 10.97, 38.86], [0.51, 11.02, 36.44], [1.65, 12.96, 35.57], [1.4, 12.53, 33.12], [2.6, 10.82, 32.1], [0.5, 10.98, 56.94], [3.77, 1.54, 55.44], [4.86, 3.43, 54.66], [4.86, 3.43, 52.31], [5.95, 1.54, 51.51], [5.94, 1.54, 49.16], [3.76, 1.54, 48.35], [3.76, 1.54, 46.0], [4.85, 3.42, 45.18], [4.85, 3.42, 42.83], [5.94, 1.54, 42.02], [5.94, 1.54, 39.67], [3.76, 1.54, 38.86], [3.76, 1.54, 36.51], [4.86, 3.4, 35.65], [4.81, 3.32, 33.27], [5.88, 1.36, 32.39], [3.77, 1.55, 56.94], [0.5, 14.75, 55.44], [1.59, 1.54, 54.66], [1.59, 1.54, 52.31], [2.68, 14.75, 51.51], [2.67, 14.74, 49.16], [0.49, 14.74, 48.35], [0.49, 14.74, 46.0], [1.58, 1.54, 45.18], [1.58, 1.54, 42.83], [2.67, 14.74, 42.02], [2.67, 14.74, 39.67], [0.49, 14.74, 38.86], [0.51, 14.75, 36.55], [1.54, 1.58, 35.81], [1.45, 1.45, 33.49], [2.51, 14.46, 33.6], [0.5, 14.75, 56.94], [3.77, 5.32, 55.44], [4.86, 7.2, 54.66], [4.86, 7.2, 52.31], [5.95, 5.31, 51.51], [5.94, 5.31, 49.16], [3.76, 5.31, 48.35], [3.76, 5.31, 46.0], [4.85, 7.2, 45.18], [4.85, 7.2, 42.83], [5.94, 5.31, 42.02], [5.94, 5.31, 39.67], [3.76, 5.31, 38.86], [3.75, 5.27, 36.5], [4.85, 7.17, 35.74], [4.85, 7.02, 33.39], [5.91, 5.2, 32.36], [3.77, 5.32, 56.94], [0.5, 3.43, 55.44], [1.59, 5.32, 54.66], [1.59, 5.31, 52.31], [2.68, 3.43, 51.51], [2.67, 3.42, 49.16], [0.49, 3.42, 48.35], [0.49, 3.42, 46.0], [1.58, 5.31, 45.18], [1.58, 5.31, 42.83], [2.67, 3.42, 42.02], [2.67, 3.42, 39.67], [0.49, 3.42, 38.86], [0.47, 3.5, 36.52], [1.59, 5.34, 35.61], [1.55, 5.2, 33.21], [2.6, 3.24, 32.47], [0.5, 3.43, 56.94], [0.5, 7.21, 55.44], [1.59, 9.09, 54.66], [1.59, 9.09, 52.31], [2.68, 7.2, 51.51], [2.67, 7.2, 49.16], [0.49, 7.2, 48.35], [0.49, 7.2, 46.0], [1.58, 9.08, 45.18], [1.58, 9.08, 42.83], [2.67, 7.2, 42.02], [2.67, 7.2, 39.67], [0.49, 7.2, 38.86], [0.51, 7.21, 36.49], [1.61, 9.1, 35.67], [1.64, 9.05, 33.29], [2.74, 7.11, 32.36], [0.5, 7.21, 56.94]], "relaxed_positions_A": [[6.54, 1.23, 7.06], [3.27, 1.23, 7.73], [3.27, 4.4, 8.6], [6.54, 3.68, 9.04], [1.69, 1.82, 9.65], [4.85, 1.82, 9.66], [3.27, 7.46, 10.12], [6.54, 6.68, 10.49], [3.27, 2.52, 11.51], [6.54, 2.57, 12.3], [3.27, 5.56, 12.99], [6.54, 5.62, 13.82], [3.27, 1.34, 14.7], [0.0, 0.64, 15.14], [4.91, 6.27, 15.71], [1.64, 6.27, 15.71], [3.27, 4.35, 16.28], [0.0, 3.65, 16.73], [0.0, 6.93, 17.6], [3.27, 6.98, 18.43], [3.27, 2.43, 19.12], [6.54, 2.48, 19.94], [6.54, 5.76, 20.82], [3.27, 5.05, 21.26], [4.91, 3.14, 21.84], [1.64, 3.14, 21.84], [3.27, 1.22, 22.41], [0.0, 0.52, 22.85], [0.0, 3.79, 23.73], [3.27, 3.84, 24.55], [0.0, 6.84, 25.24], [3.22, 6.91, 26.01], [6.52, 2.63, 26.98], [3.15, 1.93, 27.38], [4.74, 0.03, 28.01], [1.62, 15.04, 27.79], [6.48, 5.5, 28.42], [3.67, 4.44, 29.57], [6.26, 0.96, 29.96], [3.0, 0.4, 30.64], [3.27, 8.77, 7.06], [6.54, 8.78, 7.73], [6.54, 11.95, 8.6], [3.27, 11.23, 9.04], [4.96, 9.37, 9.65], [1.58, 9.37, 9.66], [6.54, 15.0, 10.12], [3.27, 14.23, 10.49], [6.54, 10.07, 11.51], [3.27, 10.12, 12.3], [0.0, 13.11, 12.99], [3.27, 13.17, 13.82], [6.54, 8.89, 14.7], [3.27, 8.19, 15.14], [1.64, 13.82, 15.71], [4.91, 13.82, 15.71], [6.54, 11.9, 16.28], [3.27, 11.2, 16.73], [3.27, 14.48, 17.6], [6.54, 14.53, 18.43], [0.0, 9.98, 19.12], [3.27, 10.03, 19.94], [3.27, 13.3, 20.82], [0.0, 12.6, 21.26], [1.64, 10.68, 21.84], [4.91, 10.68, 21.84], [6.54, 8.77, 22.41], [3.27, 8.06, 22.85], [3.27, 11.34, 23.73], [6.54, 11.39, 24.55], [3.27, 14.39, 25.24], [6.41, 14.48, 26.15], [3.1, 10.07, 27.19], [6.33, 9.44, 27.48], [1.84, 6.94, 28.04], [4.87, 7.28, 27.84], [3.14, 13.19, 28.41], [6.41, 12.48, 29.05], [3.18, 7.77, 30.0], [-0.06, 8.1, 30.45], [3.85, 9.17, 55.4], [4.94, 11.05, 54.62], [4.94, 11.05, 52.27], [6.03, 9.16, 51.46], [6.02, 9.16, 49.12], [3.84, 9.16, 48.31], [3.84, 9.16, 45.96], [4.93, 11.05, 45.14], [4.93, 11.05, 42.79], [6.02, 9.16, 41.98], [6.02, 9.16, 39.63], [3.84, 9.16, 38.82], [3.89, 9.17, 36.5], [4.89, 11.06, 35.62], [4.59, 10.84, 33.27], [5.78, 8.86, 33.43], [3.85, 9.17, 56.9], [3.85, 12.94, 55.4], [4.94, 14.83, 54.62], [4.94, 14.82, 52.27], [6.03, 12.94, 51.46], [6.02, 12.93, 49.12], [3.84, 12.93, 48.31], [3.84, 12.93, 45.96], [4.93, 14.82, 45.14], [4.93, 14.82, 42.79], [6.02, 12.93, 41.98], [6.02, 12.93, 39.63], [3.84, 12.93, 38.82], [3.86, 12.94, 36.51], [4.97, 14.81, 35.73], [4.84, 14.49, 33.42], [5.69, 12.64, 32.28], [3.85, 12.94, 56.9], [0.58, 11.05, 55.4], [1.67, 12.94, 54.62], [1.67, 12.94, 52.27], [2.76, 11.05, 51.46], [2.75, 11.05, 49.12], [0.57, 11.05, 48.31], [0.57, 11.05, 45.96], [1.66, 12.93, 45.14], [1.66, 12.93, 42.79], [2.75, 11.05, 41.98], [2.75, 11.05, 39.63], [0.57, 11.05, 38.82], [0.58, 11.1, 36.37], [1.74, 13.07, 35.58], [1.35, 12.46, 32.91], [2.51, 10.67, 32.12], [0.58, 11.06, 56.9], [3.85, 1.62, 55.4], [4.94, 3.51, 54.62], [4.94, 3.5, 52.27], [6.03, 1.61, 51.46], [6.02, 1.61, 49.12], [3.84, 1.61, 48.31], [3.84, 1.61, 45.96], [4.93, 3.5, 45.14], [4.93, 3.5, 42.79], [6.02, 1.61, 41.98], [6.02, 1.61, 39.63], [3.84, 1.61, 38.82], [3.84, 1.62, 36.46], [4.95, 3.46, 35.57], [4.81, 3.21, 33.2], [5.9, 1.25, 32.35], [3.85, 1.62, 56.9], [0.58, 14.83, 55.4], [1.67, 1.62, 54.62], [1.67, 1.62, 52.27], [2.76, 14.82, 51.46], [2.75, 14.82, 49.12], [0.57, 14.82, 48.31], [0.57, 14.82, 45.96], [1.66, 1.61, 45.14], [1.66, 1.61, 42.79], [2.75, 14.82, 41.98], [2.75, 14.82, 39.63], [0.57, 14.82, 38.82], [0.58, 14.85, 36.53], [1.61, 1.65, 35.75], [1.46, 1.38, 33.45], [2.47, 14.33, 33.55], [0.58, 14.83, 56.9], [3.85, 5.39, 55.4], [4.94, 7.28, 54.62], [4.94, 7.28, 52.27], [6.03, 5.39, 51.46], [6.02, 5.38, 49.12], [3.84, 5.38, 48.31], [3.84, 5.38, 45.96], [4.93, 7.27, 45.14], [4.93, 7.27, 42.79], [6.02, 5.38, 41.98], [6.02, 5.38, 39.63], [3.84, 5.38, 38.82], [3.85, 5.37, 36.39], [4.99, 7.32, 35.6], [4.79, 6.83, 33.19], [5.92, 5.06, 32.27], [3.85, 5.39, 56.9], [0.58, 3.51, 55.4], [1.67, 5.39, 54.62], [1.67, 5.39, 52.27], [2.76, 3.5, 51.46], [2.75, 3.5, 49.12], [0.57, 3.5, 48.31], [0.57, 3.5, 45.96], [1.66, 5.38, 45.14], [1.66, 5.38, 42.79], [2.75, 3.5, 41.98], [2.75, 3.5, 39.63], [0.57, 3.5, 38.82], [0.56, 3.57, 36.46], [1.67, 5.4, 35.52], [1.55, 5.11, 33.12], [2.61, 3.15, 32.39], [0.58, 3.51, 56.9], [0.58, 7.28, 55.4], [1.67, 9.17, 54.62], [1.67, 9.16, 52.27], [2.76, 7.28, 51.46], [2.75, 7.27, 49.12], [0.57, 7.27, 48.31], [0.57, 7.27, 45.96], [1.66, 9.16, 45.14], [1.66, 9.16, 42.79], [2.75, 7.27, 41.98], [2.75, 7.27, 39.63], [0.57, 7.27, 38.82], [0.61, 7.26, 36.46], [1.72, 9.16, 35.7], [1.59, 8.93, 33.39], [2.65, 7.06, 32.3], [0.58, 7.28, 56.9]], "largest_force_eV_per_A": 0.054}, "notes_on_the_results": {"warnings": ["Alone, the slab of Si has states deep in its gap, as a face that isn't fully reconstructed does. Its bare levels, the dipole and the work may therefore be far from a real surface's, and so may the line-up where the crystals hardly bond.", "The joined cell has rearranged, moving an atom of Si in Si by 1.2 Å, and another search could end elsewhere."]}, "run_times": ["structure search with the learned potential PET-MAD and D3 (216 atoms): 431 s on 16 vCPUs (AMD EPYC).", "r²SCAN+rVV10 potentials and edges of a bulk crystal in our DFT code, 2 runs (2 to 10 atoms): 5 to 11 s each on 16 vCPUs (AMD EPYC, Intel Xeon).", "HSE06 band edges of a bulk crystal in our DFT code, 2 runs (2 to 10 atoms): 6 to 13 s each on 16 vCPUs (AMD EPYC, Intel Xeon).", "r²SCAN+rVV10 relaxation of a slab in our DFT code, 3 runs (80 to 216 atoms): 305 to 3,167 s each on 16 vCPUs (Intel Xeon).", "r²SCAN+rVV10 single point of a slab in our DFT code, 3 runs (80 to 216 atoms): 75 to 284 s each on 16 vCPUs (AMD EPYC, Intel Xeon)."]}